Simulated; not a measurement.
{"series": "H at the Σ7 (321)[-111] symmetric tilt boundary of bcc metals", "what_changes": "the host", "about": "These values are gathered from the members' own records, and the series may have further members that aren't given here. A pair of members is compared in the methods that have both. The methods disagree on it if two put it in opposite orders, each by more than any stated margin, and it's otherwise too close to tell if one is within that margin. Signs are counted likewise. A percentage is null where the mean size is within the margin. Agreement between methods doesn't show that they're right.", "quantities": [{"quantity": "segregation energy, in eV: the guest's lowest form at the boundary less its lowest in the bulk, so negative where it's bound", "methods_and_checks": ["r²SCAN relaxations, from a learned potential's search, with the other methods as single points on those structures, scaled to their own lattices. They're at 0 K, with one guest in a small periodic cell. In our tests on 14 cases in metals, twice the area moved the lowest segregation energy by 0.04 eV on average (6% of the mean size, and at most 0.20 eV), and the change in the work of separation by 0.05 eV on average (5% of the mean size, and at most 0.39 eV). Harder searches on other potentials found a form over 0.05 eV lower, in the bulk or at the boundary, in none of 40 random cases, and on the faces in 1 of 40. This sort missed its lab check, of segregation energies in metals. Differences between guests' enthalpies in one metal were off by 0.43 eV, or 139% of their measured size. The median of three of our higher-energy boundaries stood for a polycrystal. Ours is the lowest site's energy at 0 K, while a measurement is made hot, and averages over many sites."], "members": [{"member": "Mo", "r²SCAN": -0.81, "PBEsol": -0.82, "RPBE": -0.76}, {"member": "W", "r²SCAN": -1.01, "PBEsol": -1.02, "RPBE": -0.96}], "agreement": {"margin": 0.05, "all methods": {"on_each_member's_sign": {"agree": 2, "disagree": 0}, "on_each_pair's_order": {"agree": 1, "disagree": 0}}, "PBEsol against r²SCAN": {"on_each_member's_sign": {"agree": 2, "disagree": 0}, "on_each_pair's_order": {"agree": 1, "disagree": 0}, "mean_difference": -0.01, "mean_absolute_difference_as_percent_of_the_mean_size": 1.1, "mean_absolute_difference_in_changes_between_members_as_percent_of_their_mean_size": 0.0}, "RPBE against r²SCAN": {"on_each_member's_sign": {"agree": 2, "disagree": 0}, "on_each_pair's_order": {"agree": 1, "disagree": 0}, "mean_difference": 0.05, "mean_absolute_difference_as_percent_of_the_mean_size": 5.5, "mean_absolute_difference_in_changes_between_members_as_percent_of_their_mean_size": 0.0}}}, {"quantity": "change in the ideal work of separation, in eV for each guest, when the boundary is parted into two free faces, with the guest in its lowest form on or just under either face", "methods_and_checks": ["r²SCAN relaxations, from a learned potential's search, with the other methods as single points on those structures, scaled to their own lattices. They're at 0 K, with one guest in a small periodic cell. In our tests on 14 cases in metals, twice the area moved the lowest segregation energy by 0.04 eV on average (6% of the mean size, and at most 0.20 eV), and the change in the work of separation by 0.05 eV on average (5% of the mean size, and at most 0.39 eV). Harder searches on other potentials found a form over 0.05 eV lower, in the bulk or at the boundary, in none of 40 random cases, and on the faces in 1 of 40. This sort passed its lab check, of the sign of a guest's effect on cohesion in metals. Most of those measurements are loose, and the size of the change is unchecked."], "members": [{"member": "Mo", "r²SCAN": -0.67, "PBEsol": -0.55, "RPBE": -0.66}, {"member": "W", "r²SCAN": -0.98, "PBEsol": -0.82, "RPBE": -0.95}], "agreement": {"margin": 0.05, "all methods": {"on_each_member's_sign": {"agree": 2, "disagree": 0}, "on_each_pair's_order": {"agree": 1, "disagree": 0}}, "PBEsol against r²SCAN": {"on_each_member's_sign": {"agree": 2, "disagree": 0}, "on_each_pair's_order": {"agree": 1, "disagree": 0}, "mean_difference": 0.14, "mean_absolute_difference_as_percent_of_the_mean_size": 17.0, "mean_absolute_difference_in_changes_between_members_as_percent_of_their_mean_size": 12.9}, "RPBE against r²SCAN": {"on_each_member's_sign": {"agree": 2, "disagree": 0}, "on_each_pair's_order": {"agree": 1, "disagree": 0}, "mean_difference": 0.02, "mean_absolute_difference_as_percent_of_the_mean_size": 2.4, "mean_absolute_difference_in_changes_between_members_as_percent_of_their_mean_size": 6.5}}}]}